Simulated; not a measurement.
{"property": "local vibrational modes of a defect", "host": "4H-SiC", "formula": "SiC", "defect": "Be on a site of Si paired with P on a site of Si", "symbol": "Be_Si–P_Si", "charge": "0", "space_group_of_the_host": "P6_3mc", "series": ["Local modes of Be on a site of Si paired with another defect, in 4H-SiC", "Local modes of Be_Si–P_Si in 4H-SiC, by charge", "Local modes of Be_Si–P_Si(0) across hosts"], "method": "Every value is calculated by DFT, and not measured, in the plane-wave PAW program VASP 6.6.1, and is in the meta-GGA r²SCAN unless it's under another method's name. The cell has 96 sites, on the lattice of r²SCAN in our DFT code, with one mean-value k-point, a cutoff of 500 eV and the PAW files Be, C_GW_new, P_GW and Si. Each run began with a rough one in PBEsol. The form and spin that it starts from were the lowest at this charge in HSE06, in a search of many sites, shapes and spins in our DFT code, on an earlier build, in which this charge is stable for some Fermi levels. That leaves out states whose carrier spreads into the host's bands. Such a search misses a lower form in about 4% of cases. r²SCAN relaxed that start, and moved each light atom (P#1 and Be#2) by ±0.02 Å along three axes. The other force constants began as the perfect supercell's in r²SCAN, with guessed springs for new bonds. Those that a local mode needs were then calculated, by further moves along it, until at least 95% of it lay along calculated moves. That analysis is by our own code. To compare methods, the screened hybrid HSE06 and the GGAs PBEsol and RPBE were each set to relax the defect in that cell, and to move it there along the highest of those modes, up to three (only the highest of a degenerate set), allowing for a small change in their shape. All keep that one lattice. Each method's own would change its values. There is no dispersion term, spin–orbit coupling, temperature or zero-point expansion of the lattice.", "lab_check": "For modes of heavier atoms, r²SCAN passed a check against 45 measured lines in semiconductors, with none in an oxide. It found no mode for one. Its harmonic values of the rest were 2.0% off on average and 9% at worst, and its changes between defects in one host were 8% off, with the right sign in 269 of the 270 that were over 3%. HSE06 was about 2% off, and PBEsol and RPBE 3 to 4% too low. Over both H and heavier atoms, 45 isotope shifts were 4.6% off. Most of the measured lines were read in abstracts, reviews and tables, and no mode in a gap of the host's bands was among them.", "known_error": "In 95 defects in oxides, nitrides and other crystals with wide gaps, a cell of about twice this size changed local modes by 0.5% on average and 2.6% at most, but for one that relaxed otherwise. A 2×2×2 k-mesh changed those of about 120 defects by 0.2% on average and 3% at most. Harder PAW files at 950 eV changed 115 defects' modes by 0.5% on average and 7% at most. Moving every atom changed three defects' by at most 0.2%. A mode near a band's edge can count as local in one cell and not in another, and one can be missed if it's weakly localised, above all in a gap, or if it lies mostly on a displaced neighbour. Under 1,000 cm⁻¹ HSE06's values, which come from its forces, are now and then rough. ", "definitions": "A local mode here lies outside the perfect crystal's phonon bands (over 1% above their top, or in a gap and 2.5% clear of them), and has at least 30% of its kinetic energy on the light atoms and their neighbours. The defect's other atoms may have modes of their own, which are given apart, and only where they were calculated and lie over 2% above the bands. The point group is that of the atoms within about 3 Å of the defect, to 0.05 Å. Modes that it makes degenerate are given as one, at their mean, since the cell's shape and its k-points can split them, and can lower the point group too. Wavenumbers are harmonic unless they're called anharmonic, and are for each element's commonest isotope. Whether a mode shows in infrared absorption or Raman scattering isn't calculated. A light atom's force constants and own wavenumbers are with every other atom held, along its three principal axes, and aren't lines of a spectrum. Its quartiles are those of the wavenumbers among which its kinetic energy along that axis is shared once all atoms move. Inside the host's bands these are rough, since they rest mostly on the perfect crystal's force constants, and are no sharp lines. A small v is a vacancy.", "notes": ["PBEsol has no values, as by our test it relaxed to another structure, or put the unpaired electrons elsewhere.", "RPBE has no values, as by our test it relaxed to another structure, or put the unpaired electrons elsewhere."], "structure_in_r²SCAN": {"shape": "One P lies on a 4-fold site of Si, with 4 C at 1.78 to 1.84 Å. One Be lies on a 4-fold site of Si, with 4 C at 1.81 to 2.21 Å. Those two atoms are 2.95 Å apart.", "point_group": "C1", "atoms_Å": {"P#1": "0.000 0.000 0.000", "Be#2": "-1.496 0.688 -2.451", "C#3": "-1.458 0.835 -0.585", "C#4": "0.021 -0.006 -3.153", "C#5": "1.507 0.843 -0.596", "C#6": "0.022 -1.728 -0.598", "C#7": "-3.056 0.000 -3.142", "C#8": "0.032 -0.021 1.841", "C#9": "-1.521 2.768 -3.193"}, "largest_force_left_eV/Å": 0.004}, "electrons_in_r²SCAN": {"net_spin_μB": 1, "moments_in_the_atoms'_spheres_μB": {"C#7": 0.06, "C#9": 0.3}, "least_gap_within_one_spin_at_the_k_point_eV": 0.9, "energies_of_other_net_spins_above_it_unrelaxed_eV": {"3 μB": 3.05}}, "top_of_the_host's_phonon_bands_in_r²SCAN": "956 cm⁻¹, from the force constants of a perfect cell of 160 sites. Those lack the long-range field of the longest longitudinal optical waves, which may lie higher, or in a gap. Without that field a gap among the optical bands can also close, and a mode in it then isn't listed.", "local_modes": [{"r²SCAN_wavenumber_cm⁻¹": 720, "degeneracy": 1, "lies": "in the gap between the host's phonon bands, from 627 to 740 cm⁻¹", "motion": "It's mostly a motion of other atoms, with under a tenth of its kinetic energy on P#1 and Be#2.", "shares_of_its_kinetic_energy": {"C#6": 0.32, "C#5": 0.25, "C#8": 0.19}, "moves_for_a_longest_of_1": {"P#1": "-0.01 -0.06 -0.01", "Be#2": "-0.11 0.05 0.04", "C#4": "0.11 -0.06 -0.02", "C#5": "-0.01 -0.32 -0.81", "C#6": "-0.33 -0.14 0.93", "C#7": "0.03 0.06 0.01", "C#8": "0.38 0.66 -0.02"}, "changes_of_bonds_with_those_moves": {"P#1–C#5": 0.14, "P#1–C#6": -0.23, "Be#2–C#4": 0.25, "Be#2–C#7": -0.11}, "by_method_cm⁻¹": {"r²SCAN": 720, "HSE06": 725}, "methods'_range_as_%_of_their_mean": 0.8}, {"r²SCAN_wavenumber_cm⁻¹": 690, "degeneracy": 1, "lies": "in the gap between the host's phonon bands, from 627 to 740 cm⁻¹", "motion": "It mainly stretches C#7–Be#2.", "shares_of_its_kinetic_energy": {"C#7": 0.51, "Be#2": 0.11, "C#3": 0.05, "C#5": 0.02, "C#4": 0.02}, "moves_for_a_longest_of_1": {"P#1": "-0.06 0.02 -0.05", "Be#2": "0.51 0.08 0.16", "C#3": "0.01 -0.01 0.31", "C#4": "0.16 -0.10 -0.04", "C#5": "-0.09 0.03 -0.18", "C#6": "-0.04 0.07 -0.05", "C#7": "-0.73 -0.63 -0.24", "C#8": "0.07 -0.02 -0.05", "C#9": "-0.03 0.15 -0.05"}, "changes_of_bonds_with_those_moves": {"P#1–C#3": -0.19, "Be#2–C#4": -0.14, "Be#2–C#7": 1.47, "Be#2–C#3": 0.13, "Be#2–C#9": 0.15}, "isotopes_in_r²SCAN": [{"change": "¹³C in place of ¹²C at C#7", "wavenumber_cm⁻¹": 679, "shift_cm⁻¹": -10.8}], "by_method_cm⁻¹": {"r²SCAN": 690, "HSE06": 713}, "methods'_range_as_%_of_their_mean": 3.3}, {"r²SCAN_wavenumber_cm⁻¹": 673, "degeneracy": 1, "lies": "in the gap between the host's phonon bands, from 627 to 740 cm⁻¹", "motion": "It mainly stretches C#3–Be#2.", "shares_of_its_kinetic_energy": {"C#3": 0.51, "Be#2": 0.19, "C#7": 0.06, "C#8": 0.03, "P#1": 0.02, "C#5": 0.02}, "moves_for_a_longest_of_1": {"P#1": "-0.06 0.04 -0.10", "Be#2": "-0.16 -0.17 -0.66", "C#3": "-0.08 -0.01 1.00", "C#4": "0.07 -0.04 -0.05", "C#5": "-0.10 0.05 -0.16", "C#6": "-0.05 0.07 -0.15", "C#7": "0.25 0.21 0.06", "C#8": "0.21 -0.11 -0.01"}, "changes_of_bonds_with_those_moves": {"P#1–C#3": -0.37, "Be#2–C#7": -0.76, "Be#2–C#3": 1.67}, "isotopes_in_r²SCAN": [{"change": "¹³C in place of ¹²C at C#3", "wavenumber_cm⁻¹": 660, "shift_cm⁻¹": -13.9}], "by_method_cm⁻¹": {"r²SCAN": 673, "HSE06": 689}, "methods'_range_as_%_of_their_mean": 2.4}], "light_atoms_in_r²SCAN": [{"atom": "P#1", "neighbours_Å": {"C#3": 1.78, "C#5": 1.827, "C#6": 1.829, "C#8": 1.841}, "principal_axes": [{"axis": "-0.86 0.49 -0.13", "force_constant_eV/Å²": 32.5, "own_wavenumber_cm⁻¹": 534, "quartiles_cm⁻¹": [340, 450, 600]}, {"axis": "0.49 0.87 -0.01", "force_constant_eV/Å²": 30.1, "own_wavenumber_cm⁻¹": 514, "quartiles_cm⁻¹": [360, 430, 580]}, {"axis": "-0.11 0.07 0.99", "force_constant_eV/Å²": 28.1, "own_wavenumber_cm⁻¹": 496, "quartiles_cm⁻¹": [330, 410, 550]}]}, {"atom": "Be#2", "neighbours_Å": {"C#4": 1.81, "C#7": 1.84, "C#3": 1.872, "C#9": 2.209}, "principal_axes": [{"axis": "-0.91 0.23 0.35", "force_constant_eV/Å²": 12.6, "own_wavenumber_cm⁻¹": 616, "quartiles_cm⁻¹": [510, 590, 730]}, {"axis": "0.40 0.21 0.89", "force_constant_eV/Å²": 10.9, "own_wavenumber_cm⁻¹": 573, "quartiles_cm⁻¹": [460, 560, 670]}, {"axis": "0.13 0.95 -0.28", "force_constant_eV/Å²": 5.07, "own_wavenumber_cm⁻¹": 391, "quartiles_cm⁻¹": [310, 360, 430]}]}], "bonds_by_method_Å": {"mean from P#1 to C#3, C#5, C#6 and C#8": {"r²SCAN": 1.819, "HSE06": 1.817}, "mean from Be#2 to C#4, C#7 and C#3": {"r²SCAN": 1.841, "HSE06": 1.832}}, "host_crystal": {"primitive_cell_Å": ["3.0779 0.0000 0.0000", "-1.5390 2.6655 0.0000", "0.0000 0.0000 10.0772"], "supercell_matrices": {"96 sites": [[4, 2, 0], [-2, 2, 0], [1, 2, 1]]}}, "run_times": ["r²SCAN relaxation, force constants and local modes, in VASP, in the small cell (96 atoms): 5,135 s on 16 vCPUs (AMD EPYC).", "HSE06 relaxation and displacements, in VASP, in the small cell (96 atoms): 2,447 s on 32 vCPUs (AMD EPYC).", "PBEsol relaxation and displacements, in VASP, in the small cell (96 atoms): 997 s on 16 vCPUs (AMD EPYC).", "RPBE relaxation and displacements, in VASP, in the small cell (96 atoms): 640 s on 16 vCPUs (AMD EPYC).", "r²SCAN single point at another spin, in VASP, in the small cell (96 atoms): 140 s on 16 vCPUs (Intel Xeon)."]}